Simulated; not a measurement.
{"formula": "CsCmTe2", "space_group": "R-3m", "property": "altermagnetism and spin splitting", "method": {"name": "r²SCAN+rVV10", "program": "dft", "known_error": "Its classing of a given order agreed with a second analysis for all 137 antiferromagnets in our tests, so it is as sure as the calculated order and structure."}, "notes": ["These values belong to the calculated collinear order, which may well not be the real one, and another order would have others.", "The values leave out spin–orbit coupling.", "The remaining notes are on the crystal's structure and ground state.", "Nearly all the compounds of Cm from which the hull is built are copies of like elements' compounds, so a missing competing phase is likelier than usual.", "The gap in r²SCAN+rVV10 is typically 20 to 30% too narrow, by our tests.", "With spin–orbit coupling a gap in r²SCAN+rVV10 is usually too narrow, so it needn't be nearer the real one than the gap without.", "r²SCAN+rVV10 can choose the wrong magnetic order, or give one to a crystal that really has none."], "structure": {"cell": {"a": 4.579, "c": 26.592}, "sites": [["Cs", "3a", 0, 0, 0], ["Cm", "3b", 0, 0, 0.5], ["Te", "6c", 0, 0, 0.2314]], "relaxed_in": "r²SCAN+rVV10", "starting_structure": "a guess, made by putting other elements into another crystal's structure, with its cell estimated from like compounds, by learned potentials and a fit to DFT's volumes"}, "values": {"is_altermagnet": false, "largest_spin_moment_within_a_sphere_μB": 6.85}, "ground_state": {"method": "r²SCAN+rVV10", "program": "dft", "energy_above_hull_meV_per_atom": 0, "magnetic_order": "antiferromagnetic"}, "notes_on_the_results": {"notes": ["In the calculated order, spins are opposed in 2/3 of the Cm–Cm pairs at 4.58 Å. The real crystal's pattern can be another.", "It isn't an altermagnet, since a translation takes one spin's atoms to the other's, which makes the two spins' bands the same at every k-point. None of the orders that were searched is one."]}}